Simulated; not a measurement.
{"series": "Thermal ALD from IrF6 and B2H6", "what_changes": "the film or its face", "about": "These values are gathered from the members' own records, and the series may have further members that aren't given here. A pair of members is compared in the methods that have both. The methods disagree on it if two put it in opposite orders, each by more than any stated margin, and it's otherwise too close to tell if one is within that margin. Signs are counted likewise. A percentage is null where the mean size is within the margin. Agreement between methods doesn't show that they're right.", "quantities": [{"quantity": "the lowest temperature at which the film grows, limited or not, in K", "methods_and_checks": ["Our own mean-field simulations of thermal ALD on one face of the film, every 25 °C from 50 to 650 °C, with rate constants from plane-wave DFT: rev-vdW-DF2's structures and vibrations, and each functional's single points. Doses are 10 Pa of the precursor for 2 s and 100 Pa of each co-reactant for 10 s. optB88-vdW is close kin to rev-vdW-DF2, and RPBE has no dispersion, which can give a molecule a false barrier to landing. The model has only the film's own surface and buries free carbon only where a quantity says so, so it can miss the decomposition that ends a real window. It assumes that by-products never return, so that an uphill cycle can run, that a dose of Si or B limits itself, and that just one layer of a compound film can react in a cycle, and mixes freely. It also assumes that H and a co-reactant's own species don't crowd the precursor's, though in DFT's layers they do. Many windows rest on that, so a note gives rev-vdW-DF2's value with shared crowding where it differs. Each cycle has its own list of steps, whose choice can change a carbon-bearing precursor's growth hundreds of times, and decide whether there is any. A full layer can jam, since a step's products need their whole size in it, which can give a false lack of growth. Growth can be very sensitive to those sizes: making one residue 7% smaller cut one cycle's a hundredfold, and giving fragments that differ only in H their own sizes, in place of one, moved some onsets by over 200 K, in several functionals alike. Growth counts as the film's where it's near its composition, the precursor doesn't go on depositing with its residues, and no one foreign solid stays favoured, with over one atom a nm² of its foreign elements on the face, through all the doses (in unlimited growth, the precursor's) of the last cycle, or of most of the last ones where they swing. One usually is after some dose, so a real film may be impure. Growth doesn't count as self-limited where a longer dose of the precursor, or of a co-reactant with Al or Zn, was found to raise the deposit steeply, to several layers. All four functionals put every checked deposition from a halide, a carbonyl or RuO4 too far uphill, by about half of its enthalpy's mean size, so a lack of growth, or etching, may be false even where they agree. This model missed our pass mark against published processes (70% of each outcome right, and temperatures within 50 K, better than guessing their median and 75% in order). So did an earlier version, whose cases guided its changes. It ran at its own doses, on flat faces, and is fitted to no case, but wasn't built blind to any. Growth counted, self-limited or not, at any temperature that the paper tried, unless one foreign solid stayed favoured. The figures are rev-vdW-DF2's. Its new cases are too few for a pass. Of 6 processes that grew the metal, it grew it in 3, but all of those are just old cases with one more dose. In 6 that grew an oxide or a nitride, it grew no metal, but nothing else either. For 7 precursors, its temperatures of decomposition were a mean 219 K from the published ones (42% of the absolute temperature; +162 K with its sign), or 120 K (23%; +40 K) if their carbon can become graphite, against 85 K for guessing their median. Many of the published ones are only upper bounds, and one is disputed. On the old cases, which are no test of the changes, it grew the metal in 19 of the 24 that did (RPBE in 4, and rev-vdW-DF2 in 2 if every adsorbate crowds every other), and wrongly in 3 of the 11 that didn't. It was off by 78 K (16%; +58 K) in 18 lowest reported temperatures of growth, against 47 K for guessing, and by 267 K (50%; +255 K) in 8 of decomposition, or 126 K (24%; +37 K) with graphite, against 86 K. Temperatures outside 50 to 650 °C count as those ends, and without graphite 9 of the 15 precursors didn't decompose below 650 °C. Most of the processes that grew the metal burn the ligands of Ru, Rh or Ir, and none confirms the model's growth from a chloride, or of a silicide or an aluminide. The model also missed our pass mark on published processes for Co, Cu, Ni, Pt, W and four nitrides, with no silicide or aluminide among them. They were listed beforehand, but the model was then changed after runs on closely related cycles, and a few weren't calculated. In rev-vdW-DF2 it grew the metal in 13 of 15 that did (7 if every adsorbate crowds every other, and 4 in RPBE), though two of those were only a Cu precursor's own decomposition. The count stayed at 13 until more of nitrogen's steps were added, which made it 14, but that came after these results had been seen, so the gain is no test. It grew the metal in just 2 of 12 more that had been set aside as poorer tests. It grew a conducting nitride in 2 of 10 that did, and only from 450 °C. Of 28 that gave an oxide, another nitride or nothing, it wrongly grew the conductor in 11 (4 with that crowding), and nothing in 14. With O₂ or O₃ as the only co-reactant, all 12 processes of Co, Cu, Ni and W really gave oxides, but it gave the metal in 7. It was off by a mean 122 K (23% of the absolute temperature; +89 K with its sign) in 11 lowest reported temperatures of growth, most of all on the nitrides, against 79 K for guessing their median. In 11 temperatures of decomposition, many only bounds and none on Cu or Ni, it was off by 264 K (51%; +264 K), or 135 K (26%; +84 K) with graphite, against 66 K. Those figures count as 650 °C the 2 that didn't grow below that, and the 7 that didn't decompose (1 with graphite)."], "members": [{"member": "Ir(100)", "note": "With shared crowding, none. The cycles already deposit from 473 K in rev-vdW-DF2 (solid IrB), 448 K in optB88-vdW (solid IrB) and 523 K in RPBE (solid IrB), and only the favouring of that solid keeps this from counting. How much of it would form wasn't calculated. At 350 °C rev-vdW-DF2 favours solid IrF3 after IrF6, by 0.03 eV an atom; and B after B2H6, by 2.92 eV an atom. The model keeps such atoms on top, for another dose to remove, so a real film may be less pure, or that solid. IrF4 leaves as fast as its vapour pressure in the model allows at 50 °C in r²SCAN+rVV10. That rate is an upper bound, and the pressure can be several powers of ten off, so any etching, onset or end of growth there is unsure. Up to 400 °C the film is etched as IrF4 in only some functionals (325 to 400 °C in RPBE), so that may be their error. Near or below the simulated amounts of B*, DFT's layers rebuild the face or react, so their saturation is unsure, and a real face may go on reacting.", "rev-vdW-DF2": 548.0, "r²SCAN+rVV10": 598.0, "optB88-vdW": 548.0, "RPBE": 573.0}, {"member": "Ir(111)", "note": "With shared crowding, 648 K. The cycles already deposit from 423 K in optB88-vdW (solid IrB), and only the favouring of that solid keeps this from counting. How much of it would form wasn't calculated. At 350 °C rev-vdW-DF2 favours solid B after B2H6, by 2.83 eV an atom. The model keeps such atoms on top, for another dose to remove, so a real film may be less pure, or that solid. IrF5 leaves as fast as its vapour pressure in the model allows at 150 °C in optB88-vdW. That rate is an upper bound, and the pressure can be several powers of ten off, so any etching, onset or end of growth there is unsure. Up to 400 °C the film is etched as IrF4 in only some functionals (375 to 400 °C in RPBE), so that may be their error. Near or below the simulated amounts of B*, DFT's layers rebuild the face or react, so their saturation is unsure, and a real face may go on reacting.", "rev-vdW-DF2": 573.0, "r²SCAN+rVV10": 648.0, "optB88-vdW": 573.0, "RPBE": 598.0}, {"member": "Ir(211)", "note": "None up to 923 K in RPBE. Perhaps lower in rev-vdW-DF2, r²SCAN+rVV10 and optB88-vdW. With shared crowding, 448 K. At 125 °C rev-vdW-DF2 favours solid B after B2H6, by 0.95 eV an atom. The model keeps such atoms on top, for another dose to remove, so a real film may be less pure, or that solid. In the model all sites are alike, and each fragment and top has the best place that was found, so on this face every site can act as the step's edge, and the terraces have no paths of their own. IrF4 leaves as fast as its vapour pressure in the model allows at 50 to 75 °C in r²SCAN+rVV10; 50 °C in optB88-vdW. That rate is an upper bound, and the pressure can be several powers of ten off, so any etching, onset or end of growth there is unsure. Near or below the simulated amounts of B*, DFT's layers rebuild the face or react, so their saturation is unsure, and a real face may go on reacting.", "rev-vdW-DF2": 323.0, "r²SCAN+rVV10": 323.0, "optB88-vdW": 323.0}], "agreement": {"margin": 25.0, "all methods but RPBE": {"on_each_member's_sign": {"agree": 3, "disagree": 0}, "on_each_pair's_order": {"agree": 2, "disagree": 0, "too_close_to_tell": 1}}, "all methods": {"on_each_member's_sign": {"agree": 3, "disagree": 0}, "on_each_pair's_order": {"agree": 2, "disagree": 0, "too_close_to_tell": 1}}, "r²SCAN+rVV10 against rev-vdW-DF2": {"on_each_member's_sign": {"agree": 3, "disagree": 0}, "on_each_pair's_order": {"agree": 2, "disagree": 0, "too_close_to_tell": 1}, "mean_difference": 41.7, "mean_absolute_difference_as_percent_of_the_mean_size": 8.7, "mean_absolute_difference_in_changes_between_members_as_percent_of_their_mean_size": 30.0}, "optB88-vdW against rev-vdW-DF2": {"on_each_member's_sign": {"agree": 3, "disagree": 0}, "on_each_pair's_order": {"agree": 2, "disagree": 0, "too_close_to_tell": 1}, "mean_difference": 0.0, "mean_absolute_difference_as_percent_of_the_mean_size": 0.0, "mean_absolute_difference_in_changes_between_members_as_percent_of_their_mean_size": 0.0}, "RPBE against rev-vdW-DF2": {"on_each_member's_sign": {"agree": 2, "disagree": 0}, "on_each_pair's_order": {"agree": 0, "disagree": 0, "too_close_to_tell": 1}, "mean_difference": 25.0, "mean_absolute_difference_as_percent_of_the_mean_size": 4.5, "mean_absolute_difference_in_changes_between_members_as_percent_of_their_mean_size": null}}}, {"quantity": "the width of the film's window of self-limited growth up to 400 °C, in K (25 for each temperature in it)", "methods_and_checks": ["Our own mean-field simulations of thermal ALD on one face of the film, every 25 °C from 50 to 650 °C, with rate constants from plane-wave DFT: rev-vdW-DF2's structures and vibrations, and each functional's single points. Doses are 10 Pa of the precursor for 2 s and 100 Pa of each co-reactant for 10 s. optB88-vdW is close kin to rev-vdW-DF2, and RPBE has no dispersion, which can give a molecule a false barrier to landing. The model has only the film's own surface and buries free carbon only where a quantity says so, so it can miss the decomposition that ends a real window. It assumes that by-products never return, so that an uphill cycle can run, that a dose of Si or B limits itself, and that just one layer of a compound film can react in a cycle, and mixes freely. It also assumes that H and a co-reactant's own species don't crowd the precursor's, though in DFT's layers they do. Many windows rest on that, so a note gives rev-vdW-DF2's value with shared crowding where it differs. Each cycle has its own list of steps, whose choice can change a carbon-bearing precursor's growth hundreds of times, and decide whether there is any. A full layer can jam, since a step's products need their whole size in it, which can give a false lack of growth. Growth can be very sensitive to those sizes: making one residue 7% smaller cut one cycle's a hundredfold, and giving fragments that differ only in H their own sizes, in place of one, moved some onsets by over 200 K, in several functionals alike. Growth counts as the film's where it's near its composition, the precursor doesn't go on depositing with its residues, and no one foreign solid stays favoured, with over one atom a nm² of its foreign elements on the face, through all the doses (in unlimited growth, the precursor's) of the last cycle, or of most of the last ones where they swing. One usually is after some dose, so a real film may be impure. Growth doesn't count as self-limited where a longer dose of the precursor, or of a co-reactant with Al or Zn, was found to raise the deposit steeply, to several layers. All four functionals put every checked deposition from a halide, a carbonyl or RuO4 too far uphill, by about half of its enthalpy's mean size, so a lack of growth, or etching, may be false even where they agree. This model missed our pass mark against published processes (70% of each outcome right, and temperatures within 50 K, better than guessing their median and 75% in order). So did an earlier version, whose cases guided its changes. It ran at its own doses, on flat faces, and is fitted to no case, but wasn't built blind to any. Growth counted, self-limited or not, at any temperature that the paper tried, unless one foreign solid stayed favoured. The figures are rev-vdW-DF2's. Its new cases are too few for a pass. Of 6 processes that grew the metal, it grew it in 3, but all of those are just old cases with one more dose. In 6 that grew an oxide or a nitride, it grew no metal, but nothing else either. For 7 precursors, its temperatures of decomposition were a mean 219 K from the published ones (42% of the absolute temperature; +162 K with its sign), or 120 K (23%; +40 K) if their carbon can become graphite, against 85 K for guessing their median. Many of the published ones are only upper bounds, and one is disputed. On the old cases, which are no test of the changes, it grew the metal in 19 of the 24 that did (RPBE in 4, and rev-vdW-DF2 in 2 if every adsorbate crowds every other), and wrongly in 3 of the 11 that didn't. It was off by 78 K (16%; +58 K) in 18 lowest reported temperatures of growth, against 47 K for guessing, and by 267 K (50%; +255 K) in 8 of decomposition, or 126 K (24%; +37 K) with graphite, against 86 K. Temperatures outside 50 to 650 °C count as those ends, and without graphite 9 of the 15 precursors didn't decompose below 650 °C. Most of the processes that grew the metal burn the ligands of Ru, Rh or Ir, and none confirms the model's growth from a chloride, or of a silicide or an aluminide. The model also missed our pass mark on published processes for Co, Cu, Ni, Pt, W and four nitrides, with no silicide or aluminide among them. They were listed beforehand, but the model was then changed after runs on closely related cycles, and a few weren't calculated. In rev-vdW-DF2 it grew the metal in 13 of 15 that did (7 if every adsorbate crowds every other, and 4 in RPBE), though two of those were only a Cu precursor's own decomposition. The count stayed at 13 until more of nitrogen's steps were added, which made it 14, but that came after these results had been seen, so the gain is no test. It grew the metal in just 2 of 12 more that had been set aside as poorer tests. It grew a conducting nitride in 2 of 10 that did, and only from 450 °C. Of 28 that gave an oxide, another nitride or nothing, it wrongly grew the conductor in 11 (4 with that crowding), and nothing in 14. With O₂ or O₃ as the only co-reactant, all 12 processes of Co, Cu, Ni and W really gave oxides, but it gave the metal in 7. It was off by a mean 122 K (23% of the absolute temperature; +89 K with its sign) in 11 lowest reported temperatures of growth, most of all on the nitrides, against 79 K for guessing their median. In 11 temperatures of decomposition, many only bounds and none on Cu or Ni, it was off by 264 K (51%; +264 K), or 135 K (26%; +84 K) with graphite, against 66 K. Those figures count as 650 °C the 2 that didn't grow below that, and the 7 that didn't decompose (1 with graphite)."], "members": [{"member": "Ir(100)", "note": "With shared crowding, 0 K. At 350 °C rev-vdW-DF2 favours solid IrF3 after IrF6, by 0.03 eV an atom; and B after B2H6, by 2.92 eV an atom. The model keeps such atoms on top, for another dose to remove, so a real film may be less pure, or that solid. IrF4 leaves as fast as its vapour pressure in the model allows at 50 °C in r²SCAN+rVV10. That rate is an upper bound, and the pressure can be several powers of ten off, so any etching, onset or end of growth there is unsure. Up to 400 °C the film is etched as IrF4 in only some functionals (325 to 400 °C in RPBE), so that may be their error. Near or below the simulated amounts of B*, DFT's layers rebuild the face or react, so their saturation is unsure, and a real face may go on reacting.", "rev-vdW-DF2": 150.0, "r²SCAN+rVV10": 100.0, "optB88-vdW": 150.0, "RPBE": 25.0}, {"member": "Ir(111)", "note": "With shared crowding, 50 K. At 350 °C rev-vdW-DF2 favours solid B after B2H6, by 2.83 eV an atom. The model keeps such atoms on top, for another dose to remove, so a real film may be less pure, or that solid. IrF5 leaves as fast as its vapour pressure in the model allows at 150 °C in optB88-vdW. That rate is an upper bound, and the pressure can be several powers of ten off, so any etching, onset or end of growth there is unsure. Up to 400 °C the film is etched as IrF4 in only some functionals (375 to 400 °C in RPBE), so that may be their error. Near or below the simulated amounts of B*, DFT's layers rebuild the face or react, so their saturation is unsure, and a real face may go on reacting.", "rev-vdW-DF2": 125.0, "r²SCAN+rVV10": 50.0, "optB88-vdW": 125.0, "RPBE": 25.0}, {"member": "Ir(211)", "note": "With shared crowding, 25 K. At 125 °C rev-vdW-DF2 favours solid B after B2H6, by 0.95 eV an atom. The model keeps such atoms on top, for another dose to remove, so a real film may be less pure, or that solid. In the model all sites are alike, and each fragment and top has the best place that was found, so on this face every site can act as the step's edge, and the terraces have no paths of their own. IrF4 leaves as fast as its vapour pressure in the model allows at 50 to 75 °C in r²SCAN+rVV10; 50 °C in optB88-vdW. That rate is an upper bound, and the pressure can be several powers of ten off, so any etching, onset or end of growth there is unsure. Near or below the simulated amounts of B*, DFT's layers rebuild the face or react, so their saturation is unsure, and a real face may go on reacting.", "rev-vdW-DF2": 150.0, "r²SCAN+rVV10": 350.0, "optB88-vdW": 175.0, "RPBE": 0.0}], "agreement": {"margin": 25.0, "all methods but RPBE": {"on_each_member's_sign": {"agree": 3, "disagree": 0}, "on_each_pair's_order": {"agree": 0, "disagree": 0, "too_close_to_tell": 3}}, "all methods": {"on_each_member's_sign": {"agree": 0, "disagree": 0, "too_close_to_tell": 3}, "on_each_pair's_order": {"agree": 0, "disagree": 0, "too_close_to_tell": 3}}, "r²SCAN+rVV10 against rev-vdW-DF2": {"on_each_member's_sign": {"agree": 3, "disagree": 0}, "on_each_pair's_order": {"agree": 0, "disagree": 0, "too_close_to_tell": 3}, "mean_difference": 25.0, "mean_absolute_difference_as_percent_of_the_mean_size": 76.5, "mean_absolute_difference_in_changes_between_members_as_percent_of_their_mean_size": null}, "optB88-vdW against rev-vdW-DF2": {"on_each_member's_sign": {"agree": 3, "disagree": 0}, "on_each_pair's_order": {"agree": 0, "disagree": 0, "too_close_to_tell": 3}, "mean_difference": 8.33, "mean_absolute_difference_as_percent_of_the_mean_size": 5.9, "mean_absolute_difference_in_changes_between_members_as_percent_of_their_mean_size": null}, "RPBE against rev-vdW-DF2": {"on_each_member's_sign": {"agree": 0, "disagree": 0, "too_close_to_tell": 3}, "on_each_pair's_order": {"agree": 0, "disagree": 0, "too_close_to_tell": 3}, "mean_difference": -125.0, "mean_absolute_difference_as_percent_of_the_mean_size": 88.2, "mean_absolute_difference_in_changes_between_members_as_percent_of_their_mean_size": null}}}]}